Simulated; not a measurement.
{"series": "Wet etching by H₃O⁺ (hydrolysis), with 3 further water molecules: MH₃–M′H₃", "what_changes": "the elements M and M′", "about": "These values are gathered from the members' own records, and the series may have further members that aren't given here. A pair of members is compared in the methods that have both. The methods disagree on it if two put it in opposite orders, each by more than any stated margin, and it's otherwise too close to tell if one is within that margin. Signs are counted likewise. A percentage is null where the mean size is within the margin. Agreement between methods doesn't show that they're right.", "quantities": [{"quantity": "the free-energy barrier at 25 °C, in kJ/mol, as the largest rise from the separate reactants, their complex or an intermediate", "methods_and_checks": ["Each cluster is a free molecule, whose name gives the bond that breaks after a dash, or as atoms 1 and 2 of its SMILES, and one step's rate isn't a film's etch rate. The functionals' values are def2-TZVPD single points by PySCF 2.15.1, in SMD water unless another continuum is named, on B3LYP-D4's structures, which a learned potential proposed, and with B3LYP-D4's vibrations. Any CCSD(T) is Psi4 1.11's DLPNO, with MP2's correction to the basis limit and ωB97M-V's solvation. The separate reactants are the cluster alone, and the etchant with its waters, each at 1 mol/L but for water, which is pure. Every method's barrier is along the path whose top is the lowest found by ωB97M-V, though it may start from a minimum beside that path, and every method's highest free energy is on that same path, which needn't be the lowest by the other methods. These calculations missed their check against measurements. ωB97M-V's barriers are 13 kJ/mol (17%) off on average for molecules in water, and order 49 of 53 clearly different pairs rightly, but its differences are about as far off as the measured ones are large. Against films' etch rates it's 27 kJ/mol (30%) off for Si, Ge and their compounds, and 44 (54%) too low for metals' oxides. It orders only 24 of 35 clear pairs of films rightly, and wrongly makes nitride faster than silica in dilute HF, and Ge slower than Si in H₂O₂.", {"for": ["SiH₃–SiH₃", "SiH₃–GeH₃"], "about": "H₃O⁺ has to stay beside the bond, and one of its own few waters attacks, so its barrier is probably higher than in a bath. "}, "Water's own path also runs in such a bath, so a barrier above water's doesn't mean that this etchant slows the step."], "members": [{"member": "SiH₃–SiH₃", "note": "Direct.", "PBE0-D3(BJ)": 167.6, "r²SCAN-D4": 160.6, "LC-ωPBE-D3(BJ)": 180.9, "CCSD(T)": 184.8, "ωB97M-V in C-PCM": 177.3}, {"member": "SiH₃–GeH₃", "note": "Direct.", "PBE0-D3(BJ)": 155.6, "r²SCAN-D4": 148.9, "LC-ωPBE-D3(BJ)": 171.7, "CCSD(T)": 171.4, "ωB97M-V in C-PCM": 173.0}, {"member": "GeH₃–SiH₃", "note": "Direct.", "ωB97M-V": 203.7, "PBE0-D3(BJ)": 195.3, "r²SCAN-D4": 187.7, "LC-ωPBE-D3(BJ)": 209.6, "CCSD(T)": 215.3, "ωB97M-V in C-PCM": 208.0}, {"member": "GeH₃–GeH₃", "note": "Direct.", "ωB97M-V": 192.7, "PBE0-D3(BJ)": 187.9, "r²SCAN-D4": 179.4, "LC-ωPBE-D3(BJ)": 201.4, "ωB97M-V in C-PCM": 200.8}]}, {"quantity": "the path's highest free energy above the separate reactants at 25 °C, in kJ/mol", "methods_and_checks": ["Each cluster is a free molecule, whose name gives the bond that breaks after a dash, or as atoms 1 and 2 of its SMILES, and one step's rate isn't a film's etch rate. The functionals' values are def2-TZVPD single points by PySCF 2.15.1, in SMD water unless another continuum is named, on B3LYP-D4's structures, which a learned potential proposed, and with B3LYP-D4's vibrations. Any CCSD(T) is Psi4 1.11's DLPNO, with MP2's correction to the basis limit and ωB97M-V's solvation. The separate reactants are the cluster alone, and the etchant with its waters, each at 1 mol/L but for water, which is pure. Every method's barrier is along the path whose top is the lowest found by ωB97M-V, though it may start from a minimum beside that path, and every method's highest free energy is on that same path, which needn't be the lowest by the other methods. These calculations missed their check against measurements. ωB97M-V's barriers are 13 kJ/mol (17%) off on average for molecules in water, and order 49 of 53 clearly different pairs rightly, but its differences are about as far off as the measured ones are large. Against films' etch rates it's 27 kJ/mol (30%) off for Si, Ge and their compounds, and 44 (54%) too low for metals' oxides. It orders only 24 of 35 clear pairs of films rightly, and wrongly makes nitride faster than silica in dilute HF, and Ge slower than Si in H₂O₂.", {"for": ["SiH₃–SiH₃", "SiH₃–GeH₃"], "about": "H₃O⁺ has to stay beside the bond, and one of its own few waters attacks, so its barrier is probably higher than in a bath. "}, "Water's own path also runs in such a bath, so a barrier above water's doesn't mean that this etchant slows the step."], "members": [{"member": "SiH₃–SiH₃", "PBE0-D3(BJ)": 167.6, "r²SCAN-D4": 160.6, "LC-ωPBE-D3(BJ)": 180.9, "CCSD(T)": 184.8, "ωB97M-V in C-PCM": 177.3}, {"member": "SiH₃–GeH₃", "PBE0-D3(BJ)": 155.6, "r²SCAN-D4": 148.9, "LC-ωPBE-D3(BJ)": 171.7, "CCSD(T)": 171.4, "ωB97M-V in C-PCM": 173.0}, {"member": "GeH₃–SiH₃", "ωB97M-V": 203.7, "PBE0-D3(BJ)": 195.3, "r²SCAN-D4": 187.7, "LC-ωPBE-D3(BJ)": 209.6, "CCSD(T)": 215.3, "ωB97M-V in C-PCM": 208.0}, {"member": "GeH₃–GeH₃", "ωB97M-V": 192.7, "PBE0-D3(BJ)": 187.9, "r²SCAN-D4": 179.4, "LC-ωPBE-D3(BJ)": 201.4, "ωB97M-V in C-PCM": 200.8}]}]}